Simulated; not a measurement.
{"series": "Ideal strengths of MnP-type NiGe", "what_changes": "the load", "about": "These values are gathered from the members' own records, and the series may have further members that aren't given here. A pair of members is compared in the methods that have both. The methods disagree on it if two put it in opposite orders, each by more than any stated margin, and it's otherwise too close to tell if one is within that margin. Signs are counted likewise. A percentage is null where the mean size is within the margin. Agreement between methods doesn't show that they're right.", "quantities": [{"quantity": "the peak stress, in GPa", "methods_and_checks": [{"for": ["tension along [0 0 1]", "tension along [0 1 0]", "tension along [1 0 0]"], "about": "The ideal strength is the first peak of the true stress against the engineering strain, along a path that keeps the cell's periodicity and the symmetry that the load leaves. It is an upper bound for a crystal with no defects, and real ones usually fail far below it. Each functional followed its own path in VASP 6.6.1 (a patched build). On the cases calculated so far, the main method missed its check against published measurements, most of them taken from abstracts or at second hand: the limit in tension should be at least the strength of the best whiskers, nanowires and sheets, and was 2.4 times that at the median of 31 axes. But it was over 10% below in 5, mostly fcc metals along [1 1 0], whose measurements are themselves doubtful. Over all, the order was right in 84% of the pairs whose measurements differ by over 30%."}, {"for": ["shear on (0 1 0) along [0 0 1]", "shear on (0 1 0) along [1 0 0]", "shear on (1 0 1) along [0 1 0]"], "about": "The ideal strength is the first peak of the true stress against the engineering strain, along a path that keeps the cell's periodicity and the symmetry that the load leaves. It is an upper bound for a crystal with no defects, and real ones usually fail far below it. Each functional followed its own path in VASP 6.6.1 (a patched build). On the cases calculated so far, the main method missed its check against published measurements, most of them taken from abstracts or at second hand: a crystal's lowest limit in shear differed from the stress at an indenter's first pop-in by 38% (1.9 GPa) at the median of 22 crystals, and was the higher in 12, and the order was right in 83% of the pairs whose measurements differ by over 30%."}], "members": [{"member": "tension along [0 0 1]", "r2SCAN": 7.14, "PBEsol": 8.07, "RPBE": 6.59}, {"member": "tension along [0 1 0]", "r2SCAN": 12.7, "PBEsol": 13.6, "RPBE": 12.3}, {"member": "tension along [1 0 0]", "r2SCAN": 14.6, "PBEsol": 13.0, "RPBE": 10.8}, {"member": "shear on (0 1 0) along [0 0 1]", "r2SCAN": 5.14, "PBEsol": 5.72, "RPBE": 4.57}, {"member": "shear on (0 1 0) along [1 0 0]", "r2SCAN": 15.0, "PBEsol": 13.8, "RPBE": 11.3}, {"member": "shear on (1 0 1) along [0 1 0]", "note": "In r²SCAN the structure changes abruptly, or the stress dips, just past 10.5% strain and 7.1 GPa, so its highest stress may be another form's. The functionals peak at very different strains, so they may not fail in the same way.", "PBEsol": 7.85, "RPBE": 6.46}]}, {"quantity": "the strain at the peak, in per cent", "methods_and_checks": [{"for": ["tension along [0 0 1]", "tension along [0 1 0]", "tension along [1 0 0]"], "about": "The ideal strength is the first peak of the true stress against the engineering strain, along a path that keeps the cell's periodicity and the symmetry that the load leaves. It is an upper bound for a crystal with no defects, and real ones usually fail far below it. Each functional followed its own path in VASP 6.6.1 (a patched build). On the cases calculated so far, the main method missed its check against published measurements, most of them taken from abstracts or at second hand: the limit in tension should be at least the strength of the best whiskers, nanowires and sheets, and was 2.4 times that at the median of 31 axes. But it was over 10% below in 5, mostly fcc metals along [1 1 0], whose measurements are themselves doubtful. Over all, the order was right in 84% of the pairs whose measurements differ by over 30%."}, {"for": ["shear on (0 1 0) along [0 0 1]", "shear on (0 1 0) along [1 0 0]", "shear on (1 0 1) along [0 1 0]"], "about": "The ideal strength is the first peak of the true stress against the engineering strain, along a path that keeps the cell's periodicity and the symmetry that the load leaves. It is an upper bound for a crystal with no defects, and real ones usually fail far below it. Each functional followed its own path in VASP 6.6.1 (a patched build). On the cases calculated so far, the main method missed its check against published measurements, most of them taken from abstracts or at second hand: a crystal's lowest limit in shear differed from the stress at an indenter's first pop-in by 38% (1.9 GPa) at the median of 22 crystals, and was the higher in 12, and the order was right in 83% of the pairs whose measurements differ by over 30%."}], "members": [{"member": "tension along [0 0 1]", "r2SCAN": 8.5, "PBEsol": 10.0, "RPBE": 10.0}, {"member": "tension along [0 1 0]", "r2SCAN": 11.9, "PBEsol": 15.9, "RPBE": 16.2}, {"member": "tension along [1 0 0]", "r2SCAN": 24.0, "PBEsol": 25.0, "RPBE": 25.0}, {"member": "shear on (0 1 0) along [0 0 1]", "r2SCAN": 8.8, "PBEsol": 10.5, "RPBE": 10.5}, {"member": "shear on (0 1 0) along [1 0 0]", "r2SCAN": 18.6, "PBEsol": 16.7, "RPBE": 17.5}, {"member": "shear on (1 0 1) along [0 1 0]", "note": "In r²SCAN the structure changes abruptly, or the stress dips, just past 10.5% strain and 7.1 GPa, so its highest stress may be another form's. The functionals peak at very different strains, so they may not fail in the same way.", "PBEsol": 10.5, "RPBE": 10.5}]}]}